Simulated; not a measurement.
{"series": "Core-level shifts of Ti in 4H-SiC", "what_changes": "its site, its partner and the charge", "about": "These values are gathered from the members' own records, and the series may have further members that aren't given here. A pair of members is compared in the methods that have both. The methods disagree on it if two put it in opposite orders, each by more than any stated margin, and it's otherwise too close to tell if one is within that margin. Signs are counted likewise. A percentage is null where the mean size is within the margin. Agreement between methods doesn't show that they're right.", "quantities": [{"quantity": "its Ti 2p shift, against the line of Ti_Si(0) in the same crystal, in eV", "methods_and_checks": ["Each is a ΔSCF shift in VASP, with a whole core hole, on r²SCAN's structure in a cell of 160 sites, and is positive for a higher binding energy. A small v is a vacancy. This method missed its lab check: r²SCAN's shifts of hosts' atoms were a mean 56% off those measured for the same bonds at surfaces, at interfaces and in films, mostly too large at charged defects and too small at neutral ones, and its shifts of guests were 89% off. That of Si–H in silicon had the wrong sign, and no metal's line was checked."], "members": [{"member": "Al_Si–Ti_Si(-1)", "note": "The Ti has 4 C at 1.97 to 2.02 Å. The site of Si that holds Al is of kind 2 of 2, which has 4 C at 1.89 to 1.90 Å in the perfect crystal. The site of Si that holds Ti is of kind 1 of 2, which has 4 C at 1.88 to 1.89 Å in the perfect crystal.", "r²SCAN": -0.53, "HSE06": -0.53, "PBEsol": -0.52}, {"member": "Be_Si–Ti_Si(-2)", "note": "The Ti has 4 C at 1.93 to 2.09 Å. The site of Si that holds Be is of kind 2 of 2, which has 4 C at 1.89 to 1.90 Å in the perfect crystal. The site of Si that holds Ti is of kind 1 of 2, which has 4 C at 1.88 to 1.89 Å in the perfect crystal.", "r²SCAN": -1.08, "HSE06": -1.09, "PBEsol": -1.05}, {"member": "C_Si–Ti_Si(0)", "note": "The Ti has 4 C at 1.99 to 2.04 Å. The site of Si that holds C is of kind 1 of 2, which has 4 C at 1.88 to 1.89 Å in the perfect crystal. The site of Si that holds Ti is of kind 1 of 2, which has 4 C at 1.88 to 1.89 Å in the perfect crystal.", "r²SCAN": -0.05, "HSE06": -0.06, "PBEsol": -0.04}, {"member": "Cl_C–Ti_Si(+3)", "note": "The Ti has 4 C at 1.96 to 2.18 Å, 1 Cl at 2.53 Å and 3 Si at 2.59 Å. The site of C that holds Cl is of kind 2 of 2, which has 4 Si at 1.89 Å in the perfect crystal. The site of Si that holds Ti is of kind 1 of 2, which has 4 C at 1.88 to 1.89 Å in the perfect crystal.", "r²SCAN": 1.0, "HSE06": 1.05, "PBEsol": 0.98}, {"member": "F_C–Ti_Si(+1)", "note": "The Ti has 3 C at 1.98 to 2.20 Å and 1 F at 2.14 Å. The site of C that holds F is of kind 1 of 2, which has 4 Si at 1.88 to 1.90 Å in the perfect crystal. The site of Si that holds Ti is of kind 1 of 2, which has 4 C at 1.88 to 1.89 Å in the perfect crystal.", "r²SCAN": 0.18, "HSE06": 0.07, "PBEsol": 0.24}, {"member": "F_C–Ti_Si(+3)", "note": "The Ti has 3 C at 1.96 to 2.00 Å and 1 F at 2.02 Å. The site of C that holds F is of kind 1 of 2, which has 4 Si at 1.88 to 1.90 Å in the perfect crystal. The site of Si that holds Ti is of kind 1 of 2, which has 4 C at 1.88 to 1.89 Å in the perfect crystal.", "r²SCAN": 1.78, "HSE06": 1.91, "PBEsol": 1.67}, {"member": "F_C–Ti_Si(-1)", "note": "The Ti has 3 C at 2.00 to 2.13 Å and 1 F at 2.04 Å. The site of C that holds F is of kind 2 of 2, which has 4 Si at 1.89 Å in the perfect crystal. The site of Si that holds Ti is of kind 2 of 2, which has 4 C at 1.89 to 1.90 Å in the perfect crystal. With the hole the lowest empty level lies only 0.05 eV in PBEsol above the highest filled one, at this k-point, and the far atoms feel only part of the charge that they do of a hole in the perfect crystal (60% in r²SCAN, 55% in HSE06 and 60% in PBEsol). So some charge may have fallen towards that hole, or another final state may lie close by, and this shift is less sure.", "r²SCAN": -1.1, "HSE06": -1.39, "PBEsol": -0.95}, {"member": "Ga_Si–Ti_Si(-1)", "note": "The Ti has 4 C at 1.97 to 2.02 Å. The site of Si that holds Ga is of kind 2 of 2, which has 4 C at 1.89 to 1.90 Å in the perfect crystal. The site of Si that holds Ti is of kind 1 of 2, which has 4 C at 1.88 to 1.89 Å in the perfect crystal.", "r²SCAN": -0.56, "HSE06": -0.55, "PBEsol": -0.54}, {"member": "Ge_Si–Ti_Si(0)", "note": "The Ti has 4 C at 2.00 to 2.01 Å. The site of Si that holds Ge is of kind 2 of 2, which has 4 C at 1.89 to 1.90 Å in the perfect crystal. The site of Si that holds Ti is of kind 1 of 2, which has 4 C at 1.88 to 1.89 Å in the perfect crystal.", "r²SCAN": -0.04, "HSE06": -0.04, "PBEsol": -0.04}, {"member": "Mg_Si–Ti_Si(-2)", "note": "The Ti has 4 C at 1.91 to 2.04 Å. The site of Si that holds Mg is of kind 1 of 2, which has 4 C at 1.88 to 1.89 Å in the perfect crystal. The site of Si that holds Ti is of kind 1 of 2, which has 4 C at 1.88 to 1.89 Å in the perfect crystal.", "r²SCAN": -1.13, "HSE06": -1.13, "PBEsol": -1.1}, {"member": "N_C–Ti_Si(+1)", "note": "The Ti has 3 C at 1.98 to 2.01 Å and 1 N at 2.03 Å. The site of C that holds N is of kind 1 of 2, which has 4 Si at 1.88 to 1.90 Å in the perfect crystal. The site of Si that holds Ti is of kind 1 of 2, which has 4 C at 1.88 to 1.89 Å in the perfect crystal.", "r²SCAN": 0.88, "HSE06": 0.95, "PBEsol": 0.81}, {"member": "O_C–Ti_Si(+2)", "note": "The Ti has 3 C at 1.97 to 2.01 Å and 1 O at 2.05 Å. The site of C that holds O is of kind 1 of 2, which has 4 Si at 1.88 to 1.90 Å in the perfect crystal. The site of Si that holds Ti is of kind 1 of 2, which has 4 C at 1.88 to 1.89 Å in the perfect crystal.", "r²SCAN": 1.41, "HSE06": 1.52, "PBEsol": 1.31}, {"member": "O_C–Ti_Si(0)", "note": "The Ti has 3 C at 2.00 to 2.24 Å and 1 O at 2.10 Å. The site of C that holds O is of kind 1 of 2, which has 4 Si at 1.88 to 1.90 Å in the perfect crystal. The site of Si that holds Ti is of kind 1 of 2, which has 4 C at 1.88 to 1.89 Å in the perfect crystal. In the search for starts, another spin was too close to this closed shell to tell which is lower.", "r²SCAN": -0.44, "HSE06": -0.6, "PBEsol": -0.33}, {"member": "P_C–Ti_Si(+1)", "note": "The Ti has 4 C at 1.98 to 2.31 Å, 1 P at 2.39 Å and 3 Si at 2.64 Å. The site of C that holds P is of kind 2 of 2, which has 4 Si at 1.89 Å in the perfect crystal. The site of Si that holds Ti is of kind 1 of 2, which has 4 C at 1.88 to 1.89 Å in the perfect crystal.", "r²SCAN": 0.04, "HSE06": 0.05, "PBEsol": 0.03}, {"member": "P_Si–Ti_Si(+1)", "note": "The Ti has 4 C at 1.99 to 2.05 Å. The site of Si that holds Ti is of kind 1 of 2, which has 4 C at 1.88 to 1.89 Å in the perfect crystal. The site of Si that holds P is of kind 1 of 2, which has 4 C at 1.88 to 1.89 Å in the perfect crystal.", "r²SCAN": 0.47, "HSE06": 0.48, "PBEsol": 0.45}, {"member": "S_C–Ti_Si(+2)", "note": "The Ti has 4 C at 1.97 to 2.25 Å, 1 S at 2.46 Å and 3 Si at 2.62 Å. The site of C that holds S is of kind 2 of 2, which has 4 Si at 1.89 Å in the perfect crystal. The site of Si that holds Ti is of kind 1 of 2, which has 4 C at 1.88 to 1.89 Å in the perfect crystal.", "r²SCAN": 0.64, "HSE06": 0.68, "PBEsol": 0.62}, {"member": "Sc_Si–Ti_Si(-1)", "note": "The Ti has 4 C at 1.92 to 2.03 Å. The site of Si that holds Sc is of kind 1 of 2, which has 4 C at 1.88 to 1.89 Å in the perfect crystal. The site of Si that holds Ti is of kind 1 of 2, which has 4 C at 1.88 to 1.89 Å in the perfect crystal.", "r²SCAN": -0.64, "HSE06": -0.64, "PBEsol": -0.62}, {"member": "Si_C–Ti_Si(0)", "note": "The Ti has 4 C at 1.99 to 2.33 Å and 4 Si at 2.35 to 2.64 Å. The site of C that holds Si is of kind 2 of 2, which has 4 Si at 1.89 Å in the perfect crystal. The site of Si that holds Ti is of kind 1 of 2, which has 4 C at 1.88 to 1.89 Å in the perfect crystal.", "r²SCAN": -0.89, "HSE06": -0.92, "PBEsol": -0.83}, {"member": "Ti_Si–C_i(+2)", "note": "The Ti has 6 C at 1.98 to 2.80 Å and 3 Si at 2.62 to 2.64 Å. The site of Si that holds Ti is of kind 1 of 2, which has 4 C at 1.88 to 1.89 Å in the perfect crystal. The site of C that holds C and C is of kind 2 of 2, which has 4 Si at 1.89 Å in the perfect crystal.", "r²SCAN": 0.65, "HSE06": 0.69, "PBEsol": 0.63}, {"member": "Ti_Si–C_i(-2)", "note": "The Ti has 5 C at 1.96 to 2.07 Å. The site of Si that holds Ti is of kind 1 of 2, which has 4 C at 1.88 to 1.89 Å in the perfect crystal. The site of C that holds C and C is of kind 1 of 2, which has 4 Si at 1.88 to 1.90 Å in the perfect crystal.", "r²SCAN": -2.02, "HSE06": -2.1, "PBEsol": -1.86}, {"member": "Ti_Si–C_i(0)", "note": "The Ti has 6 C at 2.01 to 2.80 Å. The site of Si that holds Ti is of kind 1 of 2, which has 4 C at 1.88 to 1.89 Å in the perfect crystal. The site of C that holds C and C is of kind 2 of 2, which has 4 Si at 1.89 Å in the perfect crystal.", "r²SCAN": -0.93, "HSE06": -0.98, "PBEsol": -0.84}, {"member": "Ti_Si–F_i(+1)", "note": "The Ti has 1 F at 1.86 Å, 4 C at 1.99 to 2.11 Å and 3 Si at 2.55 Å. The site of Si that holds F and Ti is of kind 1 of 2, which has 4 C at 1.88 to 1.89 Å in the perfect crystal.", "r²SCAN": 0.25, "HSE06": 0.27, "PBEsol": 0.26}, {"member": "Ti_Si–F_i(-1)", "note": "The Ti has 1 F at 1.92 Å and 4 C at 2.02 to 2.06 Å. The site of Si that holds Ti is of kind 2 of 2, which has 4 C at 1.89 to 1.90 Å in the perfect crystal.", "r²SCAN": -0.4, "HSE06": -0.4, "PBEsol": -0.36}, {"member": "Ti_Si–H_i(+1)", "note": "The Ti has 1 H at 1.88 Å, 4 C at 1.96 to 2.15 Å and 3 Si at 2.56 to 2.57 Å. The site of Si that holds Ti is of kind 1 of 2, which has 4 C at 1.88 to 1.89 Å in the perfect crystal.", "r²SCAN": 0.27, "HSE06": 0.31, "PBEsol": 0.25}, {"member": "Ti_Si–H_i(-1)", "note": "The Ti has 1 H at 1.74 Å and 4 C at 2.02 to 2.09 Å. The site of Si that holds Ti is of kind 1 of 2, which has 4 C at 1.88 to 1.89 Å in the perfect crystal.", "r²SCAN": -0.52, "HSE06": -0.55, "PBEsol": -0.49}, {"member": "Ti_Si–N_i(-1)", "note": "The Ti has 1 N at 1.83 Å and 4 C at 2.03 to 2.10 Å. The site of Si that holds Ti is of kind 1 of 2, which has 4 C at 1.88 to 1.89 Å in the perfect crystal. The site of C that holds C and N is of kind 1 of 2, which has 4 Si at 1.88 to 1.90 Å in the perfect crystal.", "r²SCAN": -1.4, "HSE06": -1.4, "PBEsol": -1.31}, {"member": "Ti_Si–O_i(-2)", "note": "The Ti has 1 O at 1.90 Å and 4 C at 2.06 to 2.11 Å. The site of Si that holds Ti is of kind 1 of 2, which has 4 C at 1.88 to 1.89 Å in the perfect crystal.", "r²SCAN": -0.84, "HSE06": -0.84, "PBEsol": -0.81}, {"member": "Ti_Si–O_i(0)", "note": "The Ti has 1 O at 1.91 Å and 4 C at 2.01 to 2.04 Å. The site of C that holds C and O is of kind 1 of 2, which has 4 Si at 1.88 to 1.90 Å in the perfect crystal. The site of Si that holds Ti is of kind 1 of 2, which has 4 C at 1.88 to 1.89 Å in the perfect crystal.", "r²SCAN": -0.19, "HSE06": -0.2, "PBEsol": -0.16}, {"member": "Ti_Si–v_C(+2)", "note": "The Ti has 3 C at 1.99 to 2.04 Å. The empty site of C is of kind 1 of 2, which has 4 Si at 1.88 to 1.90 Å in the perfect crystal. The site of Si that holds Ti is of kind 1 of 2, which has 4 C at 1.88 to 1.89 Å in the perfect crystal.", "r²SCAN": 1.33, "HSE06": 1.43, "PBEsol": 1.24}, {"member": "Ti_Si–v_C(-2)", "note": "The Ti has 3 C at 2.12 to 2.19 Å and 3 Si at 2.59 to 2.64 Å. The empty site of C is of kind 1 of 2, which has 4 Si at 1.88 to 1.90 Å in the perfect crystal. The site of Si that holds Ti is of kind 1 of 2, which has 4 C at 1.88 to 1.89 Å in the perfect crystal.", "r²SCAN": -1.74, "HSE06": -1.91, "PBEsol": -1.57}, {"member": "Ti_i(+4)", "note": "The Ti has 6 C at 1.97 to 2.44 Å and 6 Si at 2.33 to 2.48 Å. With the hole the far atoms feel only part of the charge that they do of a hole in the perfect crystal (55% in r²SCAN and 53% in PBEsol). So some charge may have fallen towards that hole, or another final state may lie close by, and this shift is less sure.", "r²SCAN": 1.77, "HSE06": 2.07, "PBEsol": 1.66}], "agreement": {"margin": 0.1, "all methods": {"on_each_member's_sign": {"agree": 27, "disagree": 0, "too_close_to_tell": 4}, "on_each_pair's_order": {"agree": 436, "disagree": 1, "too_close_to_tell": 28}}, "HSE06 against r²SCAN": {"on_each_member's_sign": {"agree": 27, "disagree": 0, "too_close_to_tell": 4}, "on_each_pair's_order": {"agree": 437, "disagree": 0, "too_close_to_tell": 28}, "mean_difference": -0.000645, "mean_absolute_difference_as_percent_of_the_mean_size": 7.5, "mean_absolute_difference_in_changes_between_members_as_percent_of_their_mean_size": 8.9}, "PBEsol against r²SCAN": {"on_each_member's_sign": {"agree": 28, "disagree": 0, "too_close_to_tell": 3}, "on_each_pair's_order": {"agree": 442, "disagree": 0, "too_close_to_tell": 23}, "mean_difference": 0.0181, "mean_absolute_difference_as_percent_of_the_mean_size": 6.9, "mean_absolute_difference_in_changes_between_members_as_percent_of_their_mean_size": 7.2}}}]}